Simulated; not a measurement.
{"material": "R-3m BaGeF₆(01-12) on Ama2 Sr₂SnS₄(010)", "family": "junctions of semiconductors and insulators", "design": {"substrate": "Sr2SnS4", "film": "BaGeF6", "fit": 1}, "method": "One abrupt interface between two stoichiometric slabs in vacuum, at 0 K, with the film strained to the substrate. Indices are on the axes of each space group's standard setting. Each crystal was relaxed beforehand in r²SCAN+rVV10 in VASP. The learned potential PET-MAD ranked its faces and endings, and with D3 chose the arrangement, and but for magnetic metals and some other magnets set the film's thinning and inner displacements and each slab's far face, which DFT holds as they are. r²SCAN+rVV10 in our DFT code (PAW, 480 eV, dipole correction) relaxed up to 6 Å on each side of the interface, and the same atoms of each slab alone, for up to three pairs of endings. The values are those of the pair with the highest work of separation less the cost of its two cuts, which is the potential's less what the bare slabs gain in DFT. Band edges are those of the unstrained bulk crystals in HSE06, plus any spin–orbit shift from r²SCAN in VASP, lined up by the atoms' potentials in each slab's middle, and followed to the interface along any field there.", "check_against_measurements": {"summary": "The valence offsets were compared with published measurements on 103 pairs, whatever face was measured, and the conduction offsets on 40, many of them derived from measured gaps. They were 0.91 and 0.93 eV off (root mean square). Half of the valence offsets were within 0.38 eV, but 19 missed by over 1 eV, and the worst by 3.9 eV. Sorted afterwards, those with a face that is said to be made neutral by a partly filled plane, or with a warning of a field, did no better than predicting no change, and those with a gap of over 6 eV were about 1.2 eV off. The work and the dipole are unchecked. About a fifth of the library was added after this comparison: most of its magnets, ordered alloys and semimetals, every crystal of over 24 atoms, and those with Pr, Nd or a noble gas.", "properties": {"valence offset": {"bar": "missed, with a mean error in a change of 0.92 eV, against a bar of 0.35 and 1.76 for predicting no change", "least_change_taken_as_resolved": "0.95 eV"}, "conduction offset": {"bar": "missed, with a mean error in a change of 0.70 eV, against a bar of 0.35 and 1.42 for predicting no change", "least_change_taken_as_resolved": "0.95 eV"}}}, "warnings": ["Nothing tests how far the two crystals would react in time, or whether this interface could be grown. Other faces, endings or oxygen contents can give very different values."], "caution": "Some of these results are doubtful; see the notes after them.", "substrate": {"formula": "Sr2SnS4", "space_group": "Ama2", "lattice_lengths_A": [9.994, 10.327, 7.275], "face": "(010)", "cells_in_the_ending": 1, "outer_planes_before_relaxing": "Sr, S₂ at 0.7 Å, Sr at 2.0 Å, SnS₂ at 2.3 Å (the cut goes through a plane of Sr₂, and leaves it partly filled, with Sr)", "on_the_relaxed_bare_face": "each element's outermost atom lies at a depth of 0.0 Å for Sr, 0.1 Å for S and 1.7 Å for Sn", "hse06_gap_eV": 3.59, "r2scan_rvv10_gap_without_spin_orbit_coupling_eV": 3.03, "spin_orbit_coupling_included": true, "bare_ionisation_energy_eV": 5.41, "bare_electron_affinity_eV": 1.83}, "film": {"formula": "BaGeF6", "space_group": "R-3m", "lattice_lengths_A": [7.271, 7.271, 7.058], "face": "(01-12)", "cells_in_the_ending": 1, "outer_planes_before_relaxing": "F, F₂ at 1.1 Å, BaGe at 1.6 Å, F₂ at 2.2 Å (the cut goes through a plane of F₂, and leaves it partly filled, with F)", "on_the_relaxed_bare_face": "each element's outermost atom lies at a depth of 0.0 Å for F, 1.6 Å for Ge and 1.8 Å for Ba", "note": "The lattice lengths are the unstrained crystal's, and the bare levels the strained film's.", "hse06_gap_eV": 8.56, "r2scan_rvv10_gap_without_spin_orbit_coupling_eV": 7.0, "spin_orbit_coupling_included": true, "bare_ionisation_energy_eV": 10.57, "bare_electron_affinity_eV": 2.01}, "fit": "2 cells of BaGeF₆(01-12) on 1 of Sr₂SnS₄(010), with [2-1-10] along [001], in 72.7 Å² and 152 atoms; the film is strained by +3.8% and +0.1% in the plane and −1.5% along its normal", "values": {"valence_offset_eV": -4.8, "conduction_offset_eV": 0.17, "work_of_separation_J_per_m2": 0.51, "shortest_distance_across_A": 2.48, "interface_dipole_eV": 0.36, "alignment": "straddling (type I), with the lower conduction edge in Sr₂SnS₄ and the higher valence edge in Sr₂SnS₄"}, "standard_errors": {}, "definitions": {"valence_offset_eV": "The film's valence edge less the substrate's.", "conduction_offset_eV": "The film's conduction edge less the substrate's.", "work_of_separation_J_per_m2": "The energy to part the interface into two relaxed slabs, with the film still strained.", "shortest_distance_across_A": "The shortest distance between an atom of the substrate and one of the film.", "interface_dipole_eV": "How far joining raises the film's levels against the substrate's, from where a common vacuum level puts them."}, "search": ["the learned potential PET-MAD, with D3's dispersion, relaxed 32 placings, and has a work of separation of 0.61 J/m² for this one", "Sr₂SnS₄ ends, before relaxing and in one cell of its face, in Sr, S₂ at 0.7 Å, Sr at 2.0 Å, SnS₂ at 2.3 Å (the cut goes through a plane of Sr₂, and leaves it partly filled, with Sr)", "BaGeF₆ ends, before relaxing and in one cell of its face, in F, F₂ at 1.1 Å, BaGe at 1.6 Å, F₂ at 2.2 Å (the cut goes through a plane of F₂, and leaves it partly filled, with F)"], "other_endings": [], "bonding": "shortest distance across 2.48 Å (F–Sr, the film's atom first); contacts within 1.17 times their covalent radii and 0.7 Å of both atoms' shortest: F–Sr 4.1 per nm² at 2.48–2.62 Å, Ba–S 2.8 per nm² at 3.10–3.30 Å", "structure": {"cell_A": [[7.275, 0.0, 0.0], [0.0, 9.994, 0.0], [0.0, 0.0, 53.76]], "symbols": "Sr S S Sr Sn S S S S Sn Sr S S Sr Sr S S Sr Sn S S S S Sn Sr S S Sr Sr S S Sr Sn S S S S Sn Sr S S Sr Sr S S Sr Sn S S S S Sn Sr S S Sr F F F Ba Ge F F F F F F Ba Ge F F F F F F Ba Ge F F F F F F Ba Ge F F F F F F Ba Ge F F F F F F Ba Ge F F F F F F Ba Ge F F F F F F Ba Ge F F F F F F Ba Ge F F F F F F Ba Ge F F F F F F Ba Ge F F F F F F Ba Ge F F F", "substrate_atoms": 56, "positions_from_the_learned_potential_A": [[0.21, 0.11, 7.31], [5.87, 2.49, 7.43], [1.17, 7.4, 7.36], [3.7, 7.24, 8.84], [4.1, 2.5, 9.0], [2.45, 0.71, 9.03], [2.7, 4.45, 9.06], [5.86, 9.2, 9.47], [5.97, 5.47, 9.77], [0.11, 7.33, 9.53], [0.35, 2.99, 9.95], [5.09, 2.35, 11.21], [1.84, 7.45, 11.21], [3.58, 9.96, 11.87], [3.78, 4.91, 11.96], [1.9, 2.5, 12.52], [4.98, 7.5, 12.61], [0.28, 7.5, 13.86], [0.2, 2.5, 14.2], [6.07, 0.55, 14.23], [6.07, 4.45, 14.23], [2.44, 9.45, 14.72], [2.44, 5.55, 14.72], [3.83, 7.5, 14.75], [3.92, 2.5, 15.09], [1.34, 2.5, 16.33], [5.54, 7.5, 16.42], [7.27, 0.0, 17.05], [7.27, 5.0, 17.05], [5.54, 2.5, 17.69], [1.34, 7.5, 17.77], [3.92, 7.5, 19.02], [3.83, 2.5, 19.36], [2.44, 0.55, 19.39], [2.44, 4.45, 19.39], [6.07, 9.45, 19.88], [6.07, 5.55, 19.88], [0.2, 7.5, 19.91], [0.28, 2.5, 20.25], [4.98, 2.5, 21.5], [1.9, 7.5, 21.58], [3.68, 9.98, 22.26], [3.62, 4.93, 22.28], [1.73, 2.44, 22.98], [5.03, 7.41, 22.9], [0.29, 8.06, 24.11], [7.15, 2.39, 24.55], [5.78, 0.48, 24.37], [5.66, 4.25, 24.67], [2.61, 9.42, 25.15], [2.4, 5.71, 24.85], [4.03, 7.49, 25.11], [3.53, 2.2, 25.72], [0.73, 2.35, 26.8], [5.89, 7.47, 26.65], [0.46, 5.21, 26.78], [6.43, 1.51, 46.45], [0.57, 8.36, 45.35], [5.11, 8.41, 45.31], [2.83, 9.83, 44.66], [6.46, 2.29, 44.9], [5.19, 1.1, 44.22], [0.43, 1.05, 44.25], [2.8, 2.28, 43.45], [6.5, 2.97, 43.21], [4.09, 9.09, 42.32], [1.61, 9.15, 42.3], [6.46, 0.44, 41.83], [2.83, 2.93, 41.75], [1.56, 1.77, 41.22], [4.05, 1.71, 41.24], [6.44, 2.91, 40.38], [2.85, 8.61, 40.1], [0.44, 9.8, 39.29], [5.22, 9.78, 39.28], [2.82, 1.11, 38.72], [6.46, 8.61, 38.72], [5.21, 2.42, 38.15], [0.43, 2.44, 38.16], [2.8, 8.61, 37.34], [6.49, 9.32, 37.07], [4.07, 0.52, 36.26], [1.58, 0.49, 36.25], [6.46, 1.82, 35.69], [2.82, 9.32, 35.69], [1.57, 3.13, 35.11], [4.07, 3.15, 35.12], [6.44, 9.32, 34.31], [2.85, 0.03, 34.03], [0.48, 1.14, 33.17], [5.28, 1.21, 33.1], [2.81, 2.48, 32.68], [6.49, 9.96, 32.66], [5.2, 8.84, 32.07], [0.41, 8.71, 32.16], [2.7, 9.99, 31.21], [6.61, 0.58, 30.94], [4.18, 1.83, 30.42], [1.76, 2.01, 30.02], [6.43, 8.1, 29.72], [2.97, 0.71, 29.57], [1.69, 9.73, 28.86], [4.3, 9.54, 29.25], [3.49, 1.56, 28.06], [6.43, 6.51, 46.45], [0.57, 3.37, 45.35], [5.11, 3.41, 45.31], [2.83, 4.83, 44.66], [6.46, 7.28, 44.9], [5.19, 6.1, 44.22], [0.43, 6.05, 44.25], [2.8, 7.28, 43.45], [6.5, 7.97, 43.21], [4.09, 4.09, 42.32], [1.61, 4.15, 42.3], [6.46, 5.44, 41.83], [2.83, 7.93, 41.75], [1.56, 6.76, 41.22], [4.05, 6.71, 41.24], [6.44, 7.9, 40.38], [2.85, 3.61, 40.1], [0.44, 4.81, 39.29], [5.22, 4.78, 39.28], [2.82, 6.11, 38.72], [6.46, 3.61, 38.72], [5.21, 7.42, 38.15], [0.43, 7.44, 38.16], [2.8, 3.61, 37.34], [6.49, 4.32, 37.07], [4.07, 5.51, 36.26], [1.58, 5.49, 36.25], [6.46, 6.82, 35.69], [2.82, 4.32, 35.69], [1.57, 8.13, 35.11], [4.07, 8.15, 35.12], [6.44, 4.32, 34.31], [2.85, 5.03, 34.03], [0.45, 6.13, 33.13], [5.24, 6.22, 33.14], [2.83, 7.49, 32.66], [6.44, 4.98, 32.64], [5.17, 3.83, 32.1], [0.38, 3.74, 32.09], [2.74, 4.95, 31.16], [6.43, 5.6, 30.93], [4.03, 6.82, 30.03], [1.55, 6.95, 30.25], [6.48, 2.9, 29.78], [2.69, 5.7, 29.54], [1.16, 4.7, 29.11], [3.83, 4.51, 28.88], [2.4, 6.45, 27.94]], "relaxed_positions_A": [[0.21, 0.11, 7.31], [5.87, 2.49, 7.43], [1.17, 7.4, 7.36], [3.7, 7.24, 8.84], [4.1, 2.5, 9.0], [2.45, 0.71, 9.03], [2.7, 4.45, 9.06], [5.86, 9.2, 9.47], [5.97, 5.47, 9.77], [0.11, 7.33, 9.53], [0.35, 2.99, 9.95], [5.09, 2.35, 11.21], [1.84, 7.45, 11.21], [3.58, 9.96, 11.87], [3.78, 4.91, 11.96], [1.9, 2.5, 12.52], [4.98, 7.5, 12.61], [0.28, 7.5, 13.86], [0.2, 2.5, 14.2], [6.07, 0.55, 14.23], [6.07, 4.45, 14.23], [2.44, 9.45, 14.72], [2.44, 5.55, 14.72], [3.83, 7.5, 14.75], [3.92, 2.5, 15.09], [1.34, 2.5, 16.33], [5.54, 7.5, 16.42], [7.27, 0.0, 17.05], [7.27, 5.0, 17.05], [5.54, 2.5, 17.69], [1.34, 7.5, 17.77], [3.92, 7.5, 19.02], [3.83, 2.5, 19.36], [2.44, 0.55, 19.39], [2.44, 4.45, 19.39], [6.07, 9.45, 19.88], [6.07, 5.55, 19.88], [0.2, 7.5, 19.91], [0.28, 2.5, 20.25], [4.98, 2.5, 21.5], [1.9, 7.5, 21.58], [3.69, 9.97, 22.22], [3.62, 4.94, 22.23], [1.73, 2.42, 23.04], [5.04, 7.41, 22.92], [0.3, 8.05, 24.09], [7.14, 2.37, 24.58], [5.78, 0.46, 24.41], [5.67, 4.24, 24.74], [2.61, 9.38, 25.21], [2.44, 5.67, 24.84], [4.03, 7.47, 25.12], [3.52, 2.19, 25.65], [0.74, 2.35, 26.84], [5.9, 7.43, 26.67], [0.49, 5.21, 26.76], [6.44, 1.53, 46.4], [0.58, 8.38, 45.3], [5.12, 8.43, 45.26], [2.84, 9.85, 44.61], [6.48, 2.31, 44.85], [5.2, 1.12, 44.17], [0.44, 1.07, 44.2], [2.81, 2.3, 43.4], [6.51, 2.99, 43.16], [4.1, 9.11, 42.27], [1.62, 9.17, 42.25], [6.47, 0.46, 41.78], [2.84, 2.95, 41.7], [1.57, 1.78, 41.17], [4.06, 1.73, 41.19], [6.45, 2.93, 40.33], [2.86, 8.63, 40.05], [0.45, 9.82, 39.24], [5.23, 9.8, 39.23], [2.83, 1.13, 38.67], [6.47, 8.63, 38.67], [5.22, 2.44, 38.1], [0.44, 2.46, 38.11], [2.81, 8.63, 37.29], [6.5, 9.34, 37.02], [4.08, 0.53, 36.21], [1.59, 0.51, 36.2], [6.47, 1.84, 35.64], [2.84, 9.34, 35.64], [1.59, 3.15, 35.07], [4.08, 3.17, 35.08], [6.45, 9.34, 34.26], [2.86, 0.05, 33.98], [0.48, 1.18, 33.16], [5.28, 1.24, 33.09], [2.82, 2.52, 32.59], [6.5, 10.0, 32.61], [5.22, 8.87, 32.02], [0.44, 8.77, 32.12], [2.72, 10.02, 31.21], [6.62, 0.65, 30.91], [4.2, 1.84, 30.39], [1.76, 2.01, 30.01], [6.49, 8.18, 29.62], [2.97, 0.71, 29.55], [1.67, 9.7, 28.9], [4.28, 9.53, 29.26], [3.48, 1.55, 28.04], [6.44, 6.53, 46.4], [0.58, 3.39, 45.3], [5.12, 3.43, 45.26], [2.84, 4.85, 44.61], [6.48, 7.3, 44.85], [5.2, 6.11, 44.17], [0.44, 6.07, 44.2], [2.81, 7.29, 43.4], [6.51, 7.99, 43.16], [4.1, 4.11, 42.27], [1.62, 4.17, 42.25], [6.47, 5.46, 41.78], [2.84, 7.94, 41.7], [1.57, 6.78, 41.17], [4.06, 6.73, 41.19], [6.45, 7.92, 40.33], [2.86, 3.63, 40.05], [0.45, 4.82, 39.24], [5.23, 4.8, 39.23], [2.83, 6.13, 38.67], [6.47, 3.63, 38.67], [5.22, 7.44, 38.1], [0.44, 7.46, 38.11], [2.81, 3.63, 37.29], [6.5, 4.34, 37.02], [4.08, 5.53, 36.21], [1.59, 5.51, 36.2], [6.47, 6.84, 35.64], [2.84, 4.34, 35.64], [1.59, 8.14, 35.07], [4.08, 8.17, 35.08], [6.45, 4.34, 34.26], [2.86, 5.05, 33.98], [0.46, 6.16, 33.11], [5.25, 6.25, 33.13], [2.85, 7.54, 32.56], [6.46, 5.01, 32.59], [5.17, 3.86, 32.07], [0.38, 3.77, 32.05], [2.75, 4.99, 31.18], [6.45, 5.66, 30.9], [4.05, 6.83, 30.04], [1.57, 6.97, 30.23], [6.46, 2.97, 29.69], [2.73, 5.71, 29.53], [1.21, 4.71, 29.13], [3.89, 4.51, 28.93], [2.47, 6.45, 27.94]], "largest_force_eV_per_A": 0.053}, "notes_on_the_results": {"warnings": ["Sr₂SnS₄'s bare levels, and so the dipole, are those of its partly filled plane, and may be far from a real surface's. So may the line-up, where the crystals hardly bond.", "In the slab of BaGeF₆, the elements' potentials have shifted from the bulk's by amounts that differ by 0.34 eV, and their mean places its edges.", "BaGeF₆'s bare levels, and so the dipole, are those of its partly filled plane, and may be far from a real surface's. So may the line-up, where the crystals hardly bond."]}, "run_times": ["structure search with the learned potential PET-MAD and D3 (152 atoms): 565 s on 16 vCPUs (Intel Xeon).", "r²SCAN+rVV10 potentials and edges of a bulk crystal in our DFT code, 2 runs (8 to 14 atoms): 5 to 10 s each on 16 vCPUs (AMD EPYC).", "HSE06 band edges of a bulk crystal in our DFT code, 2 runs (8 to 14 atoms): 10 to 14 s each on 16 vCPUs (AMD EPYC, Intel Xeon).", "r²SCAN+rVV10 relaxation of a slab in our DFT code, 3 runs (56 to 152 atoms): 47 to 1,174 s each on 16 vCPUs (Intel Xeon).", "r²SCAN+rVV10 single point of a slab in our DFT code, 3 runs (56 to 152 atoms): 27 to 179 s each on 16 vCPUs (Intel Xeon)."]}